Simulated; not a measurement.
{"formula": "LaNiAl4Ge2", "space_group": "R-3m", "property": "orbital make-up of the electronic states", "method": {"name": "r²SCAN, with Löwdin's projections of the states", "program": "our DFT code", "known_error": "In our tests on 61 crystals, our DFT code and VASP agreed within 0.05 eV on a centre and 1 point on a share nine times in ten, but another choice of orbitals often changes a share by 10 to 60% of itself, and typically moves a centre by 0.1 eV, or by 0.3 for an early metal's d and 0.7 for a metal's p."}, "notes": ["Our DFT code projects the states on free atoms' orbitals, made orthogonal by Löwdin's method, and our own script averages over energy, so counts and shares are approximate.", "A shell's centre is the mean energy of the middle 80% of its filled states, over all its element's atoms, and its marks are the means around their 10% and 90% points. Its count includes its share of the bonds, so a formally empty shell has one too.", "Energies are from the Fermi level, and states are counted down to −12 eV, or −17 for La 5d, Al 3p, Ge 4s and Ge 4p. A shell may have gaps between its marks, so its centre is a mean and needn't be a level. Weight in a distant band can pull a mark far out, and the centre too.", "Densities of states are of both spins, and are converged to about 5%, except beside narrow peaks and in dips. Those at the Fermi level are averaged over about 0.1 eV, so beside a steep edge they take in its tail.", "The rest of the states lies in shells that aren't named, such as most elements' outer s, or in no orbital, as between the atoms. Most metals' empty p shells aren't projected on, so their neighbours' counts and shares take in part of that weight.", "The d shell of La is wide enough to take in part of the neighbours' states, so its weight in the filled states and at the Fermi level can be too high.", "The f shell of La is empty in the free atom, so its count is mixed in from other states, and its weight in the filled states and at the Fermi level depends much on the projection."], "values": {"filled_shells": {"La 5d": {"electrons_per_atom": 2.0, "centre_eV": -2.55, "lower_mark_eV": -7.6, "upper_mark_eV": -0.7}, "La 4f": {"electrons_per_atom": 0.2, "centre_eV": -1.52, "lower_mark_eV": -4.9, "upper_mark_eV": -0.3}, "Ni 3d": {"electrons_per_atom": 8.9, "centre_eV": -2.36, "lower_mark_eV": -3.5, "upper_mark_eV": -1.5}, "Al 3p": {"electrons_per_atom": 2.0, "centre_eV": -3.71, "lower_mark_eV": -8.7, "upper_mark_eV": -0.9}, "Ge 4s": {"electrons_per_atom": 1.3, "centre_eV": -8.58, "lower_mark_eV": -10.2, "upper_mark_eV": -4.3}, "Ge 4p": {"electrons_per_atom": 3.1, "centre_eV": -2.63, "lower_mark_eV": -5.5, "upper_mark_eV": -0.8}}, "states_at_the_fermi_level_per_eV_per_atom": 0.18, "mean_states_per_eV_per_atom_in_ranges_from_the_fermi_level": {"−1.5 to 0 eV": 0.44, "−0.3 to 0 eV": 0.23, "0 to 0.3 eV": 0.17, "0 to 1.5 eV": 0.25}, "shares_at_the_fermi_level_percent": {"Al 3p": 38, "Ge 4p": 24, "La 5d": 11, "Ni 3d": 10, "La 4f": 4, "Ge 4s": 1, "the rest": 12}, "states_at_the_fermi_level_per_eV_per_atom_of_its_element": {"La 5d": 0.16, "La 4f": 0.05, "Ni 3d": 0.14, "Al 3p": 0.13, "Ge 4s": 0.005, "Ge 4p": 0.17}}, "structure": {"cell": {"a": 4.123, "c": 31.772}, "sites": [["La", "3a", 0, 0, 0], ["Ni", "3b", 0, 0, 0.5], ["Al", "6c", 0, 0, 0.1879], ["Al", "6c", 0, 0, 0.425], ["Ge", "6c", 0, 0, 0.2724]], "relaxed_in": "r²SCAN", "starting_structure": "a guess, made by putting other elements into another crystal's structure, and relaxing or resizing it with learned potentials"}, "ground_state": {"method": "r²SCAN", "program": "our DFT code", "energy_above_hull_meV_per_atom": 0, "magnetic_order": "none"}, "notes_on_the_results": {"notes": ["Within 1.5 eV of the Fermi level the density of states, per eV and atom and averaged over about 0.1 eV, is highest (0.78) at the lower end of that range. Within 1.5 eV of the Fermi level it is lowest (0.17) at +0.15 eV."]}, "run_times": {"this_property": ["Our DFT code, r²SCAN single point with density of states (8 atoms, 10×10×10 k-mesh, 19×19×19 k-mesh for the density of states): 36 s on 16 vCPUs (AMD EPYC)."]}}